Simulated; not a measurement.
{"series": "Re clusters on Rh(111)", "what_changes": "the number of atoms", "about": "These values are gathered from the members' own records, and the series may have further members that aren't given here. A pair of members is compared in the methods that have both. The methods disagree on it if two put it in opposite orders, each by more than any stated margin, and it's otherwise too close to tell if one is within that margin. Signs are counted likewise. A percentage is null where the mean size is within the margin. Agreement between methods doesn't show that they're right.", "quantities": [{"quantity": "binding of the last atom, against a lone adatom, in eV", "methods_and_checks": ["Slab DFT in our DFT code, on the lowest flat and heaped clusters that a search with learned potentials and DFT found. Each semilocal method relaxed those, and any hybrid's or VASP's values are single points. A positive binding is a gain. One that breaks or much stretches a bond of the slab counts as reacted, and is used only where no other was found, or where most clusters react. A cluster is heaped if an atom sits on top of others, or stands over 1.2 Å above one and clearly further from the slab, so an upright one counts. Any other is called flat, and can be tilted, puckered or even three-dimensional. Either may be a saddle. This method missed our own marks against measurements. In r²SCAN+rVV10, dimers' binding on metals had a median error of 47% (0.09 eV; always guessing the measured median gives 34%), too strong in 6 of 14, with the right sign in 10 of 11 changes over 0.1 eV. Lone atoms' binding, nearly all on metals, had a median error of 26% (0.53 eV; always guessing the measured median gives 15%), too strong in 21 of 26, with the right sign in 48 of 62 changes over 0.1 eV. Whether the flat cluster of six is the lower gave the observed wetting in 50 of 59 pairs, and wrongly said 'wets' in 9 and 'does not wet' in 0, while guessing that metals alone are wetted gets 50. No nitride, silica or passivated face was among these. The search can miss a form's lowest cluster, and the slab, its mesh or a sheet's cell can be too small. A search of twice the effort from another seed, on 25 random pairs whose surface mostly stays intact, ended over 0.1 eV lower for 8 of 129 structures and as much higher for 1 (by at most 1.2 eV, or 11% of that one's binding against free atoms). It found 6 forms that the first hadn't, and missed 3. With a denser mesh (and a metal one layer thicker) or a wider sheet, the binding per atom of 12 clusters of four against free atoms moved by at most 0.09 eV (2%). Heaped less flat moved by at most 0.11 eV (10% of its mean size), but for one case whose new search missed the lowest heap, by 2.0 eV."], "members": [{"member": "2 atoms", "note": "Its own record lists doubts.", "PBEsol": 0.87, "r²SCAN+rVV10": 0.91, "RPBE": 0.78}, {"member": "3 atoms", "note": "Its own record lists doubts.", "PBEsol": 1.78, "r²SCAN+rVV10": 1.78, "RPBE": 1.55}, {"member": "4 atoms", "note": "Its own record lists doubts.", "PBEsol": 1.42, "r²SCAN+rVV10": 1.51, "RPBE": 1.26}, {"member": "5 atoms", "note": "Its own record lists doubts.", "PBEsol": 1.71, "r²SCAN+rVV10": 1.71, "RPBE": 1.5}, {"member": "6 atoms", "note": "Its own record lists doubts.", "PBEsol": 1.68, "r²SCAN+rVV10": 1.72, "RPBE": 1.49}], "agreement": {"margin": 0.05, "all methods": {"on_each_member's_sign": {"agree": 5, "disagree": 0}, "on_each_pair's_order": {"agree": 8, "disagree": 0, "too_close_to_tell": 2}}, "r²SCAN+rVV10 against PBEsol": {"on_each_member's_sign": {"agree": 5, "disagree": 0}, "on_each_pair's_order": {"agree": 9, "disagree": 0, "too_close_to_tell": 1}, "mean_difference": 0.034, "mean_absolute_difference_as_percent_of_the_mean_size": 2.3, "mean_absolute_difference_in_changes_between_members_as_percent_of_their_mean_size": 10.4}, "RPBE against PBEsol": {"on_each_member's_sign": {"agree": 5, "disagree": 0}, "on_each_pair's_order": {"agree": 8, "disagree": 0, "too_close_to_tell": 2}, "mean_difference": -0.176, "mean_absolute_difference_as_percent_of_the_mean_size": 11.8, "mean_absolute_difference_in_changes_between_members_as_percent_of_their_mean_size": 15.6}}}, {"quantity": "energy per atom over the bulk metal, in eV", "methods_and_checks": ["Slab DFT in our DFT code, on the lowest flat and heaped clusters that a search with learned potentials and DFT found. Each semilocal method relaxed those, and any hybrid's or VASP's values are single points. A positive binding is a gain. One that breaks or much stretches a bond of the slab counts as reacted, and is used only where no other was found, or where most clusters react. A cluster is heaped if an atom sits on top of others, or stands over 1.2 Å above one and clearly further from the slab, so an upright one counts. Any other is called flat, and can be tilted, puckered or even three-dimensional. Either may be a saddle. This method missed our own marks against measurements. In r²SCAN+rVV10, dimers' binding on metals had a median error of 47% (0.09 eV; always guessing the measured median gives 34%), too strong in 6 of 14, with the right sign in 10 of 11 changes over 0.1 eV. Lone atoms' binding, nearly all on metals, had a median error of 26% (0.53 eV; always guessing the measured median gives 15%), too strong in 21 of 26, with the right sign in 48 of 62 changes over 0.1 eV. Whether the flat cluster of six is the lower gave the observed wetting in 50 of 59 pairs, and wrongly said 'wets' in 9 and 'does not wet' in 0, while guessing that metals alone are wetted gets 50. No nitride, silica or passivated face was among these. The search can miss a form's lowest cluster, and the slab, its mesh or a sheet's cell can be too small. A search of twice the effort from another seed, on 25 random pairs whose surface mostly stays intact, ended over 0.1 eV lower for 8 of 129 structures and as much higher for 1 (by at most 1.2 eV, or 11% of that one's binding against free atoms). It found 6 forms that the first hadn't, and missed 3. With a denser mesh (and a metal one layer thicker) or a wider sheet, the binding per atom of 12 clusters of four against free atoms moved by at most 0.09 eV (2%). Heaped less flat moved by at most 0.11 eV (10% of its mean size), but for one case whose new search missed the lowest heap, by 2.0 eV."], "members": [{"member": "2 atoms", "note": "Its own record lists doubts.", "PBEsol": 2.26, "r²SCAN+rVV10": 2.31, "RPBE": 2.06}, {"member": "3 atoms", "note": "Its own record lists doubts.", "PBEsol": 1.81, "r²SCAN+rVV10": 1.87, "RPBE": 1.67}, {"member": "4 atoms", "note": "Its own record lists doubts.", "PBEsol": 1.68, "r²SCAN+rVV10": 1.71, "RPBE": 1.55}, {"member": "5 atoms", "note": "Its own record lists doubts.", "PBEsol": 1.54, "r²SCAN+rVV10": 1.58, "RPBE": 1.43}, {"member": "6 atoms", "note": "Its own record lists doubts.", "PBEsol": 1.45, "r²SCAN+rVV10": 1.49, "RPBE": 1.35}], "agreement": {"margin": 0.04, "all methods": {"on_each_member's_sign": {"agree": 5, "disagree": 0}, "on_each_pair's_order": {"agree": 10, "disagree": 0}}, "r²SCAN+rVV10 against PBEsol": {"on_each_member's_sign": {"agree": 5, "disagree": 0}, "on_each_pair's_order": {"agree": 10, "disagree": 0}, "mean_difference": 0.044, "mean_absolute_difference_as_percent_of_the_mean_size": 2.5, "mean_absolute_difference_in_changes_between_members_as_percent_of_their_mean_size": 3.7}, "RPBE against PBEsol": {"on_each_member's_sign": {"agree": 5, "disagree": 0}, "on_each_pair's_order": {"agree": 10, "disagree": 0}, "mean_difference": -0.136, "mean_absolute_difference_as_percent_of_the_mean_size": 7.8, "mean_absolute_difference_in_changes_between_members_as_percent_of_their_mean_size": 12.2}}}, {"quantity": "heaped less flat, for the whole cluster (positive if flat is lower), in eV", "methods_and_checks": ["Slab DFT in our DFT code, on the lowest flat and heaped clusters that a search with learned potentials and DFT found. Each semilocal method relaxed those, and any hybrid's or VASP's values are single points. A positive binding is a gain. One that breaks or much stretches a bond of the slab counts as reacted, and is used only where no other was found, or where most clusters react. A cluster is heaped if an atom sits on top of others, or stands over 1.2 Å above one and clearly further from the slab, so an upright one counts. Any other is called flat, and can be tilted, puckered or even three-dimensional. Either may be a saddle. This method missed our own marks against measurements. In r²SCAN+rVV10, dimers' binding on metals had a median error of 47% (0.09 eV; always guessing the measured median gives 34%), too strong in 6 of 14, with the right sign in 10 of 11 changes over 0.1 eV. Lone atoms' binding, nearly all on metals, had a median error of 26% (0.53 eV; always guessing the measured median gives 15%), too strong in 21 of 26, with the right sign in 48 of 62 changes over 0.1 eV. Whether the flat cluster of six is the lower gave the observed wetting in 50 of 59 pairs, and wrongly said 'wets' in 9 and 'does not wet' in 0, while guessing that metals alone are wetted gets 50. No nitride, silica or passivated face was among these. The search can miss a form's lowest cluster, and the slab, its mesh or a sheet's cell can be too small. A search of twice the effort from another seed, on 25 random pairs whose surface mostly stays intact, ended over 0.1 eV lower for 8 of 129 structures and as much higher for 1 (by at most 1.2 eV, or 11% of that one's binding against free atoms). It found 6 forms that the first hadn't, and missed 3. With a denser mesh (and a metal one layer thicker) or a wider sheet, the binding per atom of 12 clusters of four against free atoms moved by at most 0.09 eV (2%). Heaped less flat moved by at most 0.11 eV (10% of its mean size), but for one case whose new search missed the lowest heap, by 2.0 eV."], "members": [{"member": "3 atoms", "note": "Its own record lists doubts.", "PBEsol": 2.2, "r²SCAN+rVV10": 2.04, "RPBE": 1.63}, {"member": "4 atoms", "note": "Its own record lists doubts.", "PBEsol": 1.19, "r²SCAN+rVV10": 1.22, "RPBE": 0.84}, {"member": "5 atoms", "note": "Its own record lists doubts.", "PBEsol": 0.32, "r²SCAN+rVV10": 0.29, "RPBE": 0.06}, {"member": "6 atoms", "note": "Its own record lists doubts.", "PBEsol": 0.72, "r²SCAN+rVV10": 0.57, "RPBE": 0.51}], "agreement": {"margin": 0.05, "all methods": {"on_each_member's_sign": {"agree": 4, "disagree": 0}, "on_each_pair's_order": {"agree": 6, "disagree": 0}}, "r²SCAN+rVV10 against PBEsol": {"on_each_member's_sign": {"agree": 4, "disagree": 0}, "on_each_pair's_order": {"agree": 6, "disagree": 0}, "mean_difference": -0.0775, "mean_absolute_difference_as_percent_of_the_mean_size": 8.4, "mean_absolute_difference_in_changes_between_members_as_percent_of_their_mean_size": 11.3}, "RPBE against PBEsol": {"on_each_member's_sign": {"agree": 4, "disagree": 0}, "on_each_pair's_order": {"agree": 6, "disagree": 0}, "mean_difference": -0.348, "mean_absolute_difference_as_percent_of_the_mean_size": 31.4, "mean_absolute_difference_in_changes_between_members_as_percent_of_their_mean_size": 19.1}}}]}